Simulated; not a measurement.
{"series": "Cu clusters on bare Si(100), with buckled dimers (p(2×2))", "what_changes": "the number of atoms", "about": "These values are gathered from the members' own records, and the series may have further members that aren't given here. A pair of members is compared in the methods that have both. The methods disagree on it if two put it in opposite orders, each by more than any stated margin, and it's otherwise too close to tell if one is within that margin. Signs are counted likewise. A percentage is null where the mean size is within the margin. Agreement between methods doesn't show that they're right.", "quantities": [{"quantity": "heaped less flat, for the whole cluster (positive if flat is lower), in eV", "methods_and_checks": ["Slab DFT in our DFT code, on the lowest flat and heaped clusters that a search with learned potentials and DFT found. Each semilocal method relaxed those, and any hybrid's or VASP's values are single points. A positive binding is a gain. One that breaks or much stretches a bond of the slab counts as reacted, and is used only where no other was found, or where most clusters react. A cluster is heaped if an atom sits on top of others, or stands over 1.2 Å above one and clearly further from the slab, so an upright one counts. Any other is called flat, and can be tilted, puckered or even three-dimensional. Either may be a saddle. This method missed our own marks against measurements. In r²SCAN+rVV10, dimers' binding on metals had a median error of 47% (0.09 eV; always guessing the measured median gives 34%), too strong in 6 of 14, with the right sign in 10 of 11 changes over 0.1 eV. Lone atoms' binding, nearly all on metals, had a median error of 26% (0.53 eV; always guessing the measured median gives 15%), too strong in 21 of 26, with the right sign in 48 of 62 changes over 0.1 eV. Whether the flat cluster of six is the lower gave the observed wetting in 50 of 59 pairs, and wrongly said 'wets' in 9 and 'does not wet' in 0, while guessing that metals alone are wetted gets 50. No nitride, silica or passivated face was among these. The search can miss a form's lowest cluster, and the slab, its mesh or a sheet's cell can be too small. A search of twice the effort from another seed, on 25 random pairs whose surface mostly stays intact, ended over 0.1 eV lower for 8 of 129 structures and as much higher for 1 (by at most 1.2 eV, or 11% of that one's binding against free atoms). It found 6 forms that the first hadn't, and missed 3. With a denser mesh (and a metal one layer thicker) or a wider sheet, the binding per atom of 12 clusters of four against free atoms moved by at most 0.09 eV (2%). Heaped less flat moved by at most 0.11 eV (10% of its mean size), but for one case whose new search missed the lowest heap, by 2.0 eV."], "members": [{"member": "2 atoms", "note": "Its heaped form reaches 2.4 Å deeper than the flat one, into the surface or a hollow of it, and so isn't a mound on top. In HSE06+D3(BJ) a structure is from another search. Its own record lists doubts.", "r²SCAN+rVV10": 0.3, "PBEsol": -0.07, "rev-vdW-DF2": 0.38, "HSE06+D3(BJ)": 0.3}, {"member": "3 atoms", "note": "Its heaped form reaches 2.4 Å deeper than the flat one, into the surface or a hollow of it, and so isn't a mound on top. In HSE06+D3(BJ) a structure is from another search. Its own record lists doubts.", "r²SCAN+rVV10": 0.38, "PBEsol": 0.11, "rev-vdW-DF2": 0.3}, {"member": "4 atoms", "note": "Its heaped form reaches 2.5 Å deeper than the flat one, into the surface or a hollow of it, and so isn't a mound on top. In HSE06+D3(BJ) a structure is from another search. Its own record lists doubts.", "r²SCAN+rVV10": 0.53, "PBEsol": 0.15, "rev-vdW-DF2": 0.34, "HSE06+D3(BJ)": 0.66}, {"member": "5 atoms", "note": "Its heaped form reaches 2.5 Å deeper than the flat one, into the surface or a hollow of it, and so isn't a mound on top. In HSE06+D3(BJ) a structure is from another search. Its own record lists doubts.", "r²SCAN+rVV10": 0.29, "PBEsol": 0.18, "rev-vdW-DF2": 0.36}, {"member": "6 atoms", "note": "Its heaped form reaches 2.8 Å deeper than the flat one, into the surface or a hollow of it, and so isn't a mound on top. In HSE06+D3(BJ) a structure is from another search. Its own record lists doubts.", "r²SCAN+rVV10": 0.36, "rev-vdW-DF2": 0.51, "HSE06+D3(BJ)": 0.46}], "agreement": {"margin": 0.05, "all methods": {"on_each_member's_sign": {"agree": 4, "disagree": 1}, "on_each_pair's_order": {"agree": 2, "disagree": 3, "too_close_to_tell": 5}}, "rev-vdW-DF2 against r²SCAN+rVV10": {"on_each_member's_sign": {"agree": 5, "disagree": 0}, "on_each_pair's_order": {"agree": 2, "disagree": 3, "too_close_to_tell": 5}, "mean_difference": 0.006, "mean_absolute_difference_as_percent_of_the_mean_size": 30.6, "mean_absolute_difference_in_changes_between_members_as_percent_of_their_mean_size": 150.0}, "PBEsol against r²SCAN+rVV10": {"on_each_member's_sign": {"agree": 3, "disagree": 1}, "on_each_pair's_order": {"agree": 2, "disagree": 1, "too_close_to_tell": 3}, "mean_difference": -0.282, "mean_absolute_difference_as_percent_of_the_mean_size": 75.3, "mean_absolute_difference_in_changes_between_members_as_percent_of_their_mean_size": 113.7}, "HSE06+D3(BJ) against r²SCAN+rVV10": {"on_each_member's_sign": {"agree": 3, "disagree": 0}, "on_each_pair's_order": {"agree": 3, "disagree": 0}, "mean_difference": 0.0767, "mean_absolute_difference_as_percent_of_the_mean_size": 19.3, "mean_absolute_difference_in_changes_between_members_as_percent_of_their_mean_size": 56.5}}}, {"quantity": "binding of the last atom, against a lone adatom, in eV", "methods_and_checks": ["Slab DFT in our DFT code, on the lowest flat and heaped clusters that a search with learned potentials and DFT found. Each semilocal method relaxed those, and any hybrid's or VASP's values are single points. A positive binding is a gain. One that breaks or much stretches a bond of the slab counts as reacted, and is used only where no other was found, or where most clusters react. A cluster is heaped if an atom sits on top of others, or stands over 1.2 Å above one and clearly further from the slab, so an upright one counts. Any other is called flat, and can be tilted, puckered or even three-dimensional. Either may be a saddle. This method missed our own marks against measurements. In r²SCAN+rVV10, dimers' binding on metals had a median error of 47% (0.09 eV; always guessing the measured median gives 34%), too strong in 6 of 14, with the right sign in 10 of 11 changes over 0.1 eV. Lone atoms' binding, nearly all on metals, had a median error of 26% (0.53 eV; always guessing the measured median gives 15%), too strong in 21 of 26, with the right sign in 48 of 62 changes over 0.1 eV. Whether the flat cluster of six is the lower gave the observed wetting in 50 of 59 pairs, and wrongly said 'wets' in 9 and 'does not wet' in 0, while guessing that metals alone are wetted gets 50. No nitride, silica or passivated face was among these. The search can miss a form's lowest cluster, and the slab, its mesh or a sheet's cell can be too small. A search of twice the effort from another seed, on 25 random pairs whose surface mostly stays intact, ended over 0.1 eV lower for 8 of 129 structures and as much higher for 1 (by at most 1.2 eV, or 11% of that one's binding against free atoms). It found 6 forms that the first hadn't, and missed 3. With a denser mesh (and a metal one layer thicker) or a wider sheet, the binding per atom of 12 clusters of four against free atoms moved by at most 0.09 eV (2%). Heaped less flat moved by at most 0.11 eV (10% of its mean size), but for one case whose new search missed the lowest heap, by 2.0 eV."], "members": [{"member": "2 atoms", "note": "In r²SCAN+rVV10 the lone adatom has sunk into the surface, while 2 of the 2 atoms of the cluster that the energies use lie over 1.5 Å higher. So its bindings against lone adatoms include the cost of bringing those up, and don't say how atoms bind when they meet on top of the surface. Its heaped form reaches 2.4 Å deeper than the flat one, into the surface or a hollow of it, and so isn't a mound on top. In HSE06+D3(BJ) a structure is from another search. Its own record lists doubts.", "r²SCAN+rVV10": -0.05, "PBEsol": -0.75, "rev-vdW-DF2": 0.1, "HSE06+D3(BJ)": 0.36}, {"member": "3 atoms", "note": "In r²SCAN+rVV10 the lone adatom has sunk into the surface, while 3 of the 3 atoms of the cluster that the energies use lie over 1.5 Å higher. So its bindings against lone adatoms include the cost of bringing those up, and don't say how atoms bind when they meet on top of the surface. Its heaped form reaches 2.4 Å deeper than the flat one, into the surface or a hollow of it, and so isn't a mound on top. In HSE06+D3(BJ) a structure is from another search. Its own record lists doubts.", "r²SCAN+rVV10": 0.32, "PBEsol": 0.01, "rev-vdW-DF2": 0.4}, {"member": "4 atoms", "note": "In r²SCAN+rVV10 the lone adatom has sunk into the surface, while 4 of the 4 atoms of the cluster that the energies use lie over 1.5 Å higher. So its bindings against lone adatoms include the cost of bringing those up, and don't say how atoms bind when they meet on top of the surface. Its heaped form reaches 2.5 Å deeper than the flat one, into the surface or a hollow of it, and so isn't a mound on top. In HSE06+D3(BJ) a structure is from another search. Its own record lists doubts.", "r²SCAN+rVV10": 0.37, "PBEsol": -0.17, "rev-vdW-DF2": 0.26}, {"member": "5 atoms", "note": "In r²SCAN+rVV10 the lone adatom has sunk into the surface, while 5 of the 5 atoms of the cluster that the energies use lie over 1.5 Å higher. So its bindings against lone adatoms include the cost of bringing those up, and don't say how atoms bind when they meet on top of the surface. Its heaped form reaches 2.5 Å deeper than the flat one, into the surface or a hollow of it, and so isn't a mound on top. In HSE06+D3(BJ) a structure is from another search. Its own record lists doubts.", "r²SCAN+rVV10": 0.0, "PBEsol": -0.04, "rev-vdW-DF2": 0.28}, {"member": "6 atoms", "note": "In r²SCAN+rVV10 the lone adatom has sunk into the surface, while 6 of the 6 atoms of the cluster that the energies use lie over 1.5 Å higher. So its bindings against lone adatoms include the cost of bringing those up, and don't say how atoms bind when they meet on top of the surface. Its heaped form reaches 2.8 Å deeper than the flat one, into the surface or a hollow of it, and so isn't a mound on top. In HSE06+D3(BJ) a structure is from another search. Its own record lists doubts.", "r²SCAN+rVV10": 0.33, "PBEsol": 0.55, "rev-vdW-DF2": 0.71}], "agreement": {"margin": 0.05, "all methods": {"on_each_member's_sign": {"agree": 1, "disagree": 2, "too_close_to_tell": 2}, "on_each_pair's_order": {"agree": 4, "disagree": 1, "too_close_to_tell": 5}}, "PBEsol against r²SCAN+rVV10": {"on_each_member's_sign": {"agree": 1, "disagree": 1, "too_close_to_tell": 3}, "on_each_pair's_order": {"agree": 4, "disagree": 1, "too_close_to_tell": 5}, "mean_difference": -0.274, "mean_absolute_difference_as_percent_of_the_mean_size": 169.2, "mean_absolute_difference_in_changes_between_members_as_percent_of_their_mean_size": 200.0}, "rev-vdW-DF2 against r²SCAN+rVV10": {"on_each_member's_sign": {"agree": 3, "disagree": 0, "too_close_to_tell": 2}, "on_each_pair's_order": {"agree": 5, "disagree": 0, "too_close_to_tell": 5}, "mean_difference": 0.156, "mean_absolute_difference_as_percent_of_the_mean_size": 93.5, "mean_absolute_difference_in_changes_between_members_as_percent_of_their_mean_size": 100.9}}}, {"quantity": "energy per atom over the bulk metal, in eV", "methods_and_checks": ["Slab DFT in our DFT code, on the lowest flat and heaped clusters that a search with learned potentials and DFT found. Each semilocal method relaxed those, and any hybrid's or VASP's values are single points. A positive binding is a gain. One that breaks or much stretches a bond of the slab counts as reacted, and is used only where no other was found, or where most clusters react. A cluster is heaped if an atom sits on top of others, or stands over 1.2 Å above one and clearly further from the slab, so an upright one counts. Any other is called flat, and can be tilted, puckered or even three-dimensional. Either may be a saddle. This method missed our own marks against measurements. In r²SCAN+rVV10, dimers' binding on metals had a median error of 47% (0.09 eV; always guessing the measured median gives 34%), too strong in 6 of 14, with the right sign in 10 of 11 changes over 0.1 eV. Lone atoms' binding, nearly all on metals, had a median error of 26% (0.53 eV; always guessing the measured median gives 15%), too strong in 21 of 26, with the right sign in 48 of 62 changes over 0.1 eV. Whether the flat cluster of six is the lower gave the observed wetting in 50 of 59 pairs, and wrongly said 'wets' in 9 and 'does not wet' in 0, while guessing that metals alone are wetted gets 50. No nitride, silica or passivated face was among these. The search can miss a form's lowest cluster, and the slab, its mesh or a sheet's cell can be too small. A search of twice the effort from another seed, on 25 random pairs whose surface mostly stays intact, ended over 0.1 eV lower for 8 of 129 structures and as much higher for 1 (by at most 1.2 eV, or 11% of that one's binding against free atoms). It found 6 forms that the first hadn't, and missed 3. With a denser mesh (and a metal one layer thicker) or a wider sheet, the binding per atom of 12 clusters of four against free atoms moved by at most 0.09 eV (2%). Heaped less flat moved by at most 0.11 eV (10% of its mean size), but for one case whose new search missed the lowest heap, by 2.0 eV."], "members": [{"member": "2 atoms", "note": "Its heaped form reaches 2.4 Å deeper than the flat one, into the surface or a hollow of it, and so isn't a mound on top. In HSE06+D3(BJ) a structure is from another search. Its own record lists doubts.", "r²SCAN+rVV10": 0.6, "PBEsol": 0.68, "rev-vdW-DF2": 0.6}, {"member": "3 atoms", "note": "Its heaped form reaches 2.4 Å deeper than the flat one, into the surface or a hollow of it, and so isn't a mound on top. In HSE06+D3(BJ) a structure is from another search. Its own record lists doubts.", "r²SCAN+rVV10": 0.49, "PBEsol": 0.55, "rev-vdW-DF2": 0.48}, {"member": "4 atoms", "note": "Its heaped form reaches 2.5 Å deeper than the flat one, into the surface or a hollow of it, and so isn't a mound on top. In HSE06+D3(BJ) a structure is from another search. Its own record lists doubts.", "r²SCAN+rVV10": 0.42, "PBEsol": 0.53, "rev-vdW-DF2": 0.46}, {"member": "5 atoms", "note": "Its heaped form reaches 2.5 Å deeper than the flat one, into the surface or a hollow of it, and so isn't a mound on top. In HSE06+D3(BJ) a structure is from another search. Its own record lists doubts.", "r²SCAN+rVV10": 0.45, "PBEsol": 0.49, "rev-vdW-DF2": 0.44}, {"member": "6 atoms", "note": "Its heaped form reaches 2.8 Å deeper than the flat one, into the surface or a hollow of it, and so isn't a mound on top. In HSE06+D3(BJ) a structure is from another search. Its own record lists doubts.", "r²SCAN+rVV10": 0.42, "PBEsol": 0.37, "rev-vdW-DF2": 0.36}], "agreement": {"margin": 0.04, "all methods": {"on_each_member's_sign": {"agree": 5, "disagree": 0}, "on_each_pair's_order": {"agree": 5, "disagree": 0, "too_close_to_tell": 5}}, "PBEsol against r²SCAN+rVV10": {"on_each_member's_sign": {"agree": 5, "disagree": 0}, "on_each_pair's_order": {"agree": 5, "disagree": 0, "too_close_to_tell": 5}, "mean_difference": 0.048, "mean_absolute_difference_as_percent_of_the_mean_size": 14.3, "mean_absolute_difference_in_changes_between_members_as_percent_of_their_mean_size": 83.7}, "rev-vdW-DF2 against r²SCAN+rVV10": {"on_each_member's_sign": {"agree": 5, "disagree": 0}, "on_each_pair's_order": {"agree": 5, "disagree": 0, "too_close_to_tell": 5}, "mean_difference": -0.008, "mean_absolute_difference_as_percent_of_the_mean_size": 5.0, "mean_absolute_difference_in_changes_between_members_as_percent_of_their_mean_size": 48.8}}}]}